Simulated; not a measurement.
{"formula": "Ti4AgN2", "space_group": "Cmcm", "property": "orbital make-up of the electronic states", "method": {"name": "r²SCAN, with Löwdin's projections of the states", "program": "our DFT code", "known_error": "In our tests on 61 crystals, our DFT code and VASP agreed within 0.05 eV on a centre and 1 point on a share nine times in ten, but another choice of orbitals often changes a share by 10 to 60% of itself, and typically moves a centre by 0.1 eV, or by 0.3 for an early metal's d and 0.7 for a metal's p."}, "notes": ["Our DFT code projects the states on free atoms' orbitals, made orthogonal by Löwdin's method, and our own script averages over energy, so counts and shares are approximate.", "A shell's centre is the mean energy of the middle 80% of its filled states, over all its element's atoms, and its marks are the means around their 10% and 90% points. Its count includes its share of the bonds, so a formally empty shell has one too.", "What a shell has below the lowest energy that is counted, as in the 2s bands of N, O and F, is left out, so its count can be short.", "Energies are from the Fermi level, and states are counted down to −12 eV. A shell may have gaps between its marks, so its centre is a mean and needn't be a level. Weight in a distant band can pull a mark far out, and the centre too.", "Densities of states are of both spins, and are converged to about 5%, except beside narrow peaks and in dips. Those at the Fermi level are averaged over about 0.1 eV, so beside a steep edge they take in its tail.", "The rest of the states lies in shells that aren't named, such as most elements' outer s, or in no orbital, as between the atoms. Most metals' empty p shells aren't projected on, so their neighbours' counts and shares take in part of that weight."], "structure": {"cell": {"a": 3.079, "b": 10.557, "c": 10.998}, "sites": [["Ti", "4a", 0, 0, 0], ["Ti", "4c", 0, 0.4099, 0.25], ["Ti", "8f", 0, 0.2538, 0.6006], ["Ag", "4c", 0, 0.1115, 0.25], ["N", "8f", 0, 0.3675, 0.0597]], "relaxed_in": "r²SCAN", "starting_structure": "a guess, made by putting other elements into a known structure and scaling its cell"}, "values": {"filled_shells": {"Ti 3d": {"electrons_per_atom": 2.7, "centre_eV": -2.18, "lower_mark_eV": -5.8, "upper_mark_eV": -0.3}, "Ag 4d": {"electrons_per_atom": 9.6, "centre_eV": -5.74, "lower_mark_eV": -6.3, "upper_mark_eV": -4.9}, "N 2p": {"electrons_per_atom": 4.2, "centre_eV": -5.07, "lower_mark_eV": -6.4, "upper_mark_eV": -3.9}}, "states_at_the_fermi_level_per_eV_per_atom": 0.44, "mean_states_per_eV_per_atom_in_ranges_from_the_fermi_level": {"−1.5 to 0 eV": 0.76, "−0.3 to 0 eV": 0.55, "0 to 0.3 eV": 0.37, "0 to 1.5 eV": 0.62}, "shares_at_the_fermi_level_percent": {"Ti 3d": 86, "N 2p": 4, "Ag 4d": 3, "the rest": 7}, "states_at_the_fermi_level_per_eV_per_atom_of_its_element": {"Ti 3d": 0.66, "Ag 4d": 0.094, "N 2p": 0.054}}, "ground_state": {"method": "r²SCAN", "program": "our DFT code", "energy_above_hull_meV_per_atom": 113, "magnetic_order": "none"}, "notes_on_the_results": {"notes": ["Within 1.5 eV of the Fermi level the density of states, per eV and atom and averaged over about 0.1 eV, is highest (1.07) at −1.05 eV. It stays above half of that from −1.53 to −0.08 eV, which reaches beyond those 1.5 eV. Within 1.5 eV of the Fermi level it is lowest (0.36) at +0.15 eV."]}, "run_times": {"this_property": ["Our DFT code, r²SCAN single point with density of states (14 atoms, 576 k-points, 2,904-point k-mesh for the density of states): 54 s on 16 vCPUs (AMD EPYC)."]}}